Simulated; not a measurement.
{"subject": "Segregation of Ag to the Σ3 (111)[1-10] symmetric tilt boundary of Rh (fcc)", "series": ["Guests at the Σ3 (111)[1-10] symmetric tilt boundary of Rh (fcc), in which the guest changes", "Ag at the grain boundaries of Rh (fcc), in which the boundary changes", "Ag at the Σ3 (111)[1-10] symmetric tilt boundary of fcc metals, in which the host changes"], "method": "Plane-wave PAW r²SCAN, at a cutoff of 450 eV, with no spin–orbit coupling, zero-point energy or entropy. The periodic cell has 144 sites and one guest for every 0.75 nm² of the boundary, 9.3 Å from its images. Its size is fixed, and its second boundary, whose atoms are held, is 13.2 Å away. The learned potential PET-MAD proposed forms at the boundary from 15 starts. r²SCAN relaxed 2 of those forms, mostly the likeliest to be lowest. The perfect crystal, in a cell of 108 sites, was searched likewise. The starts had the guest both on sites and in holes, and an atom that it replaces goes to the perfect crystal. A guest beside a vacancy wasn't tried, and a large one may lie lower there. Relaxations ran to 0.015 eV/Å, looser than the program's default, on 6 k-points with a Gaussian smearing of 0.25 eV. Each energy is a single point on 30 k-points, at a smearing of 0.15 eV, with a search for lower electronic states, extrapolated to no smearing. In those the program solves a few k-points and interpolates to the rest, which isn't its default, and the search's trials take a coarser mesh. The other cells' meshes are about as dense. The other methods are such single points on r²SCAN's lowest structures, scaled to their own volume of Rh: PBEsol (360 eV, lengths × 0.9943) and RPBE (360 eV, lengths × 1.0142). Neighbours are an element's atoms up to 1.25 times as far as its nearest. A segregation energy is a form's energy less that of the guest's lowest form in the perfect crystal, so a negative one means that the boundary binds it. Whether the guest would dissolve or precipitate isn't tested.", "known_errors": "In our tests on 14 cases in metals, twice the area moved the lowest segregation energy by 0.04 eV on average (6% of the mean size, and at most 0.20 eV), and the change in the work of separation by 0.05 eV on average (5% of the mean size, and at most 0.39 eV). Harder searches on other potentials found a form over 0.05 eV lower, in the bulk or at the boundary, in none of 40 random cases, and on the faces in 1 of 40.", "lab_check": "This sort missed its lab check, of segregation energies in metals. Differences between guests' enthalpies in one metal were off by 0.43 eV, or 139% of their measured size. The median of three of our higher-energy boundaries stood for a polycrystal. Ours is the lowest site's energy at 0 K, while a measurement is made hot, and averages over many sites.", "clean_boundary": {"method": "r²SCAN", "crystal": "fcc", "sigma": 3, "disorientation_deg": 60.0, "energy_J_m2": 0.133, "excess_volume_A": 0.0, "work_of_separation_J_m2": 4.39, "roomiest_hole_radius_A": 1.9, "roomiest_hole_radius_in_the_bulk_A": 1.9, "repeat_in_coincidence_cells": 1, "found_by": "A search of 3,485 trials on interatomic potentials, ranked by the learned PET-MAD, varied the grains' slide, the boundary's number of atoms and its repeat, at the crystal's composition. r²SCAN relaxed the lowest candidates, and this is the lowest of those that ended soundly, or the simplest that ties with it."}, "in_the_perfect_crystal": [{"form": "in place of Rh", "r²SCAN": {"site_without_the_guest": {"neighbours": "12 Rh at a mean 2.69 Å", "Voronoi_volume_A3": 13.7}, "guest_to_neighbours_A": {"Rh": [2.73, 2.73, 2.73, 2.73, 2.73, 2.73, 2.73, 2.73, 2.73, 2.73, 2.73, 2.73]}, "guest_Voronoi_volume_A3": 14.4, "largest_move_of_the_host_A": 0.04, "guest_Bader_charge_e": 0.06}}], "at_the_boundary": [{"form": "in place of Rh, on the plane", "such_places_per_nm2": 15.99, "r²SCAN": {"site_without_the_guest": {"neighbours": "12 Rh at a mean 2.69 Å", "Voronoi_volume_A3": 13.8}, "guest_to_neighbours_A": {"Rh": [2.72, 2.72, 2.73, 2.73, 2.73, 2.73, 2.73, 2.73, 2.73, 2.73, 2.73, 2.74]}, "guest_Voronoi_volume_A3": 14.4, "largest_move_of_the_host_A": 0.04, "guest_Bader_charge_e": 0.05, "segregation_energy_eV": -0.09}}, {"form": "in place of Rh, 2.2 Å from the plane", "such_places_per_nm2": 31.98, "r²SCAN": {"site_without_the_guest": {"neighbours": "12 Rh at a mean 2.69 Å", "Voronoi_volume_A3": 13.7}, "guest_to_neighbours_A": {"Rh": [2.72, 2.72, 2.72, 2.72, 2.72, 2.72, 2.73, 2.73, 2.73, 2.74, 2.74, 2.74]}, "guest_Voronoi_volume_A3": 14.3, "largest_move_of_the_host_A": 0.05, "guest_Bader_charge_e": 0.07, "segregation_energy_eV": -0.05}}], "lowest_form": {"segregation_energy_eV": {"r²SCAN": -0.09, "PBEsol": -0.09, "RPBE": -0.08}, "agreement": "The methods agree on the sign. In r²SCAN, PBEsol and RPBE the boundary binds the guest. They span 0.01 eV, or 11% of the largest."}, "cohesion": {"method": "The cell is parted at the weakest cut that was found for the clean boundary (others may be as weak) by 13 Å of vacuum, with a dipole correction, and relaxed. The change in the work of separation is the guest's energy on the faces less that in its lowest form at the boundary (Rice and Wang's measure), so a positive one strengthens it and a negative one embrittles it. This is ideal brittle parting, with no plasticity, and it matters only as far as the guest gathers there. r²SCAN relaxed 3 of the potential's forms on the faces.", "lab_check": "This sort passed its lab check, of the sign of a guest's effect on cohesion in metals. Most of those measurements are loose, and the size of the change is unchecked.", "doubts": ["Some of these results are doubtful; see the notes after them."], "with_the_guest_in_its_lowest_form_on_or_just_under_either_face": {"form": "in place of Rh, 0.4 Å beyond the outermost plane of a face", "r²SCAN": {"site_without_the_guest": {"neighbours": "9 Rh at a mean 2.68 Å"}, "guest_off_that_site_A": 0.38, "guest_to_neighbours_A": {"Rh": [2.76, 2.76, 2.76, 2.76, 2.76, 2.76, 2.96, 2.96, 2.96]}, "largest_move_of_the_host_A": 0.05, "guest_Bader_charge_e": 0.04, "change_in_work_function_eV": -0.04, "segregation_energy_eV": -1.07}, "change_in_work_of_separation_eV_per_guest": {"r²SCAN": -0.98, "PBEsol": -0.97, "RPBE": -0.96}, "at_this_coverage": {"r²SCAN": {"J_m2": -0.21, "percent_of_the_clean_work": -4.8}}, "agreement": "The methods agree on the sign. In r²SCAN, PBEsol and RPBE it lowers the work of separation of the boundary. They span 0.02 eV, or 2% of the largest."}, "with_the_guest_left_where_that_cut_finds_it": "the same form", "notes_on_the_results": {"doubts": ["In r²SCAN, on the faces, the cell without the guest is magnetic, which may be an artefact."]}}, "structure": {"about": "The lowest form at the boundary, relaxed in r²SCAN, in Å, from the guest outwards. The boundary is normal to z.", "cell": [[8.062, 4.655, 0.0], [-8.062, 4.655, 0.0], [0.0, 0.0, 26.337]], "atoms": "Ag 0.00 0.00 0.00; Rh -1.36 2.36 0.00; Rh 1.36 -2.36 0.00; Rh 1.36 2.36 0.00; Rh 2.73 0.00 0.00; Rh -2.73 0.00 0.00; Rh -1.37 -2.36 0.00; Rh -1.36 0.79 2.24; Rh 0.00 -1.57 -2.24; Rh -1.36 0.79 -2.24; Rh 0.00 -1.57 2.24; Rh 1.37 0.79 2.24; Rh 1.36 0.79 -2.24; Rh -2.68 -1.55 2.20; Rh -2.68 -1.55 -2.20; Rh 0.00 3.09 -2.20; Rh 2.68 -1.55 -2.20; Rh 0.00 3.09 2.20; Rh 2.68 -1.55 2.20; Rh 4.03 2.33 0.00; Rh -4.03 2.33 0.00; Rh -1.34 -0.77 -4.40; Rh -1.34 -0.78 4.40; Rh -4.03 0.78 2.21; Rh 0.00 1.55 4.40; Rh 1.35 -0.78 4.40; Rh -4.03 0.78 -2.21; Rh 0.00 1.55 -4.40; Rh 1.35 -0.77 -4.40; Rh 4.03 0.78 -2.21; Rh 4.04 0.78 2.21; Rh -5.38 0.00 0.00; Rh 5.38 0.00 0.00; Rh -2.69 1.56 -4.40; Rh -2.69 1.56 4.40; Rh 0.00 -3.11 -4.40; Rh 0.00 -3.11 4.40; Rh 2.70 1.56 4.40; Rh 2.70 1.56 -4.40; Rh -5.37 -1.55 2.21; Rh -5.37 -1.55 -2.21; Rh -4.03 -0.77 4.39; Rh -4.03 -0.77 -4.39; Rh -2.68 -3.10 4.39; Rh -2.68 -3.10 -4.39; Rh -1.34 3.88 4.39; Rh -1.34 3.88 -4.39; Rh 2.69 -3.10 4.39; Rh 5.37 -1.55 -2.21; Rh 2.69 -3.10 -4.39; Rh 1.35 3.88 4.39; Rh 5.37 -1.55 2.21; Rh 4.03 -0.77 4.39; Rh 4.03 -0.77 -4.39; Rh 0.00 0.00 6.59; Rh 0.00 0.00 -6.59; Rh -6.72 0.77 2.21; Rh -6.72 0.77 -2.21; Rh 6.72 0.77 -2.21; Rh 6.72 0.77 2.21; Rh -2.69 0.00 6.59; Rh -1.34 -2.33 6.59; Rh -2.69 0.00 -6.59; Rh -1.34 -2.33 -6.59; Rh -1.34 2.33 6.59; Rh 1.35 -2.33 6.59; Rh -1.34 2.33 -6.59; Rh 1.35 -2.33 -6.59; Rh 1.35 2.33 6.59; Rh 2.69 0.00 6.59; Rh 1.35 2.33 -6.59; Rh 2.69 0.00 -6.59; Rh -4.03 2.33 6.58; Rh 8.06 0.00 0.00; Rh -4.03 2.33 -6.58; Rh 0.00 -4.65 6.58; Rh 0.00 -4.65 -6.58; Rh -6.72 -0.78 -4.39; Rh 4.03 2.33 6.58; Rh -4.03 -2.33 -6.59; Rh -5.37 0.00 6.59; Rh -5.37 0.00 -6.59; Rh 5.38 0.00 6.59; Rh 5.38 0.00 -6.59; Rh -1.34 0.78 8.78; Rh 0.00 -1.55 8.78; Rh -1.34 0.78 -8.78; Rh 0.00 -1.55 -8.78; Rh 1.35 0.78 8.78; Rh 1.35 0.78 -8.78; Rh -2.68 -1.55 8.78; Rh -2.68 -1.55 -8.78; Rh 0.00 3.10 8.78; Rh 2.69 -1.55 8.78; Rh 0.00 3.10 -8.78; Rh 2.69 -1.55 -8.78; Rh -4.03 0.78 8.78; Rh -1.34 -3.88 8.78; Rh -2.68 3.10 8.78; Rh -4.03 0.78 -8.78; Rh -1.34 -3.88 -8.78; Rh -2.69 3.10 -8.78; Rh 4.04 0.78 8.78; Rh 4.03 0.78 -8.78; Rh -5.37 -1.55 8.78; Rh -5.37 -1.55 -8.78; Rh -1.34 -0.77 10.97; Rh 0.00 1.55 10.97; Rh 1.35 -0.77 10.97; Rh -1.34 -0.77 -10.97; Rh 0.00 1.55 -10.97; Rh 1.35 -0.77 -10.97; Rh -6.72 0.78 8.78; Rh -6.72 0.78 -8.78; Rh -2.68 1.55 10.97; Rh 0.00 -3.10 10.97; Rh -2.68 1.55 -10.97; Rh 0.00 -3.10 -10.97; Rh 2.69 1.55 10.97; Rh 2.69 1.55 -10.97; Rh -4.03 -0.78 10.97; Rh -2.68 -3.10 10.97; Rh -1.34 3.88 10.97; Rh -4.03 -0.77 -10.97; Rh -2.68 -3.10 -10.97; Rh -1.34 3.88 -10.97; Rh 4.03 -0.77 10.97; Rh 4.03 -0.77 -10.97; Rh -5.37 1.55 10.97; Rh -5.37 1.55 -10.97; Rh -6.72 -0.78 10.97; Rh -6.72 -0.78 -10.97; Rh 0.01 0.00 13.17; Rh -2.68 0.00 13.17; Rh -1.34 -2.33 13.17; Rh -1.34 2.33 13.17; Rh 1.35 -2.33 13.17; Rh 1.35 2.33 13.17; Rh 2.69 0.00 13.17; Rh -4.03 -2.33 13.17; Rh -4.03 2.33 13.17; Rh -5.37 0.00 13.17; Rh 5.38 0.00 13.17; Rh -8.06 0.00 13.17"}, "run_times": ["relaxations with the learned potential PET-MAD, which propose the guest's sites, 3 runs (108 to 144 atoms): 118 to 278 s each on 16 vCPUs (AMD EPYC).", "r²SCAN relaxation, 8 runs (108 to 144 atoms): 100 to 1,062 s each on 8 vCPUs (AMD EPYC, Intel Xeon).", "r²SCAN single point, with a search for lower electronic states, in the DFT code, 3 runs (108 to 144 atoms): 33 to 108 s each on one H200.", "PBEsol stresses of the perfect crystal, for its lattice, in the DFT code (1 atoms): 6 s on 16 vCPUs (AMD EPYC).", "PBEsol single point, with a search for lower electronic states, in the DFT code, 2 runs (108 atoms): 144 to 359 s each on 8 vCPUs (AMD EPYC).", "RPBE stresses of the perfect crystal, for its lattice, in the DFT code (1 atoms): 5 s on 16 vCPUs (AMD EPYC).", "RPBE single point, with a search for lower electronic states, in the DFT code, 2 runs (108 atoms): 247 to 429 s each on 8 vCPUs (AMD EPYC).", "r²SCAN single point, with a search for lower electronic states, in the DFT code, 2 runs (144 atoms): 61 to 187 s each on one H100.", "r²SCAN single point, with a search for lower electronic states, in the DFT code, 2 runs (144 atoms): 911 to 926 s each on 16 vCPUs (Intel Xeon).", "PBEsol single point, with a search for lower electronic states, in the DFT code (144 atoms): 701 s on 16 vCPUs (Intel Xeon 6975P-C).", "PBEsol single point, with a search for lower electronic states, in the DFT code, 2 runs (144 atoms): 31 to 54 s each on one H200.", "RPBE single point, with a search for lower electronic states, in the DFT code (144 atoms): 1,038 s on 16 vCPUs (Intel Xeon).", "RPBE single point, with a search for lower electronic states, in the DFT code, 2 runs (144 atoms): 31 to 49 s each on one H200.", "r²SCAN relaxation, 4 runs (144 to 145 atoms): 736 to 2,421 s each on 16 vCPUs (AMD EPYC, Intel Xeon, Intel Xeon 6975P-C).", "r²SCAN relaxation (144 atoms): 50 s on one H100.", "PBEsol single point, with a search for lower electronic states, in the DFT code (144 atoms): 59 s on one H100.", "RPBE single point, with a search for lower electronic states, in the DFT code (144 atoms): 52 s on one H100."]}